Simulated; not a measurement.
{"series": "Adsorption of the compounds MF6 on fluorinated α-Al₂O₃(0001), with 15.3 bridging F per nm²", "what_changes": "the central atom M", "about": "These values are gathered from the members' own records, and the series may have further members that aren't given here. A pair of members is compared in the methods that have both. The methods disagree on it if two put it in opposite orders, each by more than any stated margin, and it's otherwise too close to tell if one is within that margin. Signs are counted likewise. A percentage is null where the mean size is within the margin. Agreement between methods doesn't show that they're right.", "quantities": [{"quantity": "adsorption energy, in eV", "methods_and_checks": ["Plane-wave PAW DFT, with one adsorbate in a periodic slab's cell. A learned potential proposed the poses, r²SCAN+rVV10 relaxed the best, and the other functionals took its lowest structure, which they relaxed again on metals and left as it was elsewhere, so another form may be lower in them. Each value is for the lowest structure found in which the adsorbate stays whole, counted from the clean slab and the free adsorbate, and is negative for binding. A member that reacted in every start, or in effect in its lowest structure, is missing. Reactions weren't searched for and no barrier was calculated, so a member with no remark on a lower product may be only metastable too. Members can also differ in their cell, as each one's coverage shows, and unlike surfaces in their slab's thickness and in how fully they're ended."], "members": [{"member": "SF6", "note": "0.7 per nm²; no bond to the surface; its class is unchecked against measurements", "r²SCAN+rVV10": -0.24, "rev-vdW-DF2": -0.16, "RPBE-D3": -0.17, "HSE06-D3": -0.22, "ωB97M-V": -0.23}, {"member": "MoF6", "note": "0.7 per nm²; no bond to the surface; its class is unchecked against measurements", "r²SCAN+rVV10": -0.28, "rev-vdW-DF2": -0.18, "RPBE-D3": -0.23, "HSE06-D3": -0.34, "ωB97M-V": -0.26}, {"member": "WF6", "note": "0.7 per nm²; no bond to the surface; its class is unchecked against measurements", "r²SCAN+rVV10": -0.28, "rev-vdW-DF2": -0.19, "RPBE-D3": -0.26, "HSE06-D3": -0.35, "ωB97M-V": -0.27}], "agreement": {"margin": 0.05, "all methods": {"on_each_member's_sign": {"agree": 3, "disagree": 0}, "on_each_pair's_order": {"agree": 0, "disagree": 0, "too_close_to_tell": 3}}, "rev-vdW-DF2 against r²SCAN+rVV10": {"on_each_member's_sign": {"agree": 3, "disagree": 0}, "on_each_pair's_order": {"agree": 0, "disagree": 0, "too_close_to_tell": 3}, "mean_difference": 0.09, "mean_absolute_difference_as_percent_of_the_mean_size": 33.8, "mean_absolute_difference_in_changes_between_members_as_percent_of_their_mean_size": null}, "RPBE-D3 against r²SCAN+rVV10": {"on_each_member's_sign": {"agree": 3, "disagree": 0}, "on_each_pair's_order": {"agree": 0, "disagree": 0, "too_close_to_tell": 3}, "mean_difference": 0.0467, "mean_absolute_difference_as_percent_of_the_mean_size": 17.5, "mean_absolute_difference_in_changes_between_members_as_percent_of_their_mean_size": null}, "HSE06-D3 against r²SCAN+rVV10": {"on_each_member's_sign": {"agree": 3, "disagree": 0}, "on_each_pair's_order": {"agree": 0, "disagree": 0, "too_close_to_tell": 3}, "mean_difference": -0.0367, "mean_absolute_difference_as_percent_of_the_mean_size": 18.7, "mean_absolute_difference_in_changes_between_members_as_percent_of_their_mean_size": null}, "ωB97M-V against r²SCAN+rVV10": {"on_each_member's_sign": {"agree": 3, "disagree": 0}, "on_each_pair's_order": {"agree": 0, "disagree": 0, "too_close_to_tell": 3}, "mean_difference": 0.0133, "mean_absolute_difference_as_percent_of_the_mean_size": 5.0, "mean_absolute_difference_in_changes_between_members_as_percent_of_their_mean_size": null}}}]}